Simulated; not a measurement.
{"property": "ideal shear strength", "host": "CoSn", "host_structure": "CoSn-type", "load": "shear on (1 1 -2 0) along [0 0 0 1]", "series": ["Ideal strengths of CoSn-type CoSn", "The ideal strength of CoSn-type crystals in shear on (1 1 -2 0) along [0 0 0 1]"], "definition": "The crystal's (1 1 -2 0) planes, whose normal is z, are sheared evenly towards [0 0 0 1], which is x, with its atoms and the other five stresses relaxed. The ideal strength is the first peak of the true stress against the engineering strain, along a path that keeps the cell's periodicity and the symmetry that the load leaves. It is an upper bound for a crystal with no defects, and real ones usually fail far below it.", "method": "r²SCAN, PBEsol and RPBE each relaxed the crystal and followed its own path, in VASP 6.6.1 (a patched build), in a cell of 6 atoms with 972 k-points and Methfessel–Paxton smearing of 0.2 eV. All values are from plane waves to 600 eV and the PAW datasets Co_sv_GW and Sn_d_GW. Stresses were corrected for the basis's Pulay stress. An optimiser of ours relaxed whatever the load's symmetry leaves free, until what was left should change the stress by about 1% or 0.02 GPa, though a point, even the peak, can be some 6% high where the crystal is about to give way. The highest point was then nudged, within that symmetry, and relaxed again more tightly. A fall of under 2% or 0.12 GPa isn't counted as a peak. The peak is the highest calculated point, so its strain can be off by half a step, and its stress can be about 2% low. The runs had no spin. r²SCAN's path was tested near its highest stress, and further back if it was unstable there. The test took the phonons by finite displacements (Phonopy), at the 4 wavevectors of a supercell of 24 atoms with 96 k-points, and long waves in every direction from the elastic constants under that stress. It misses instabilities at other wavevectors, and any that has healed by that strain. Wavevectors are in the conventional cell's reciprocal vectors. A long wave's stiffness isn't given where a phonon at Γ is imaginary. There is no spin–orbit coupling, zero-point motion or temperature.", "known_errors": "On the cases calculated so far, the main method missed its check against published measurements, most of them taken from abstracts or at second hand: a crystal's lowest limit in shear differed from the stress at an indenter's first pop-in by 38% (1.9 GPa) at the median of 22 crystals, and was the higher in 12, and the order was right in 83% of the pairs whose measurements differ by over 30%. In a sample of cases, a finer k-mesh with less smearing moved most peaks by under 1%, but several metals' by up to 7%. Where a curve pauses, the mesh can also decide whether that pause counts as the first peak, and so change the value severalfold. Single points in a second code, our DFT code, on the same structures gave most peak stresses within 2%, and all over 1 GPa within 6%. A metal's first slope is less certain than its peak. ", "doubts": ["Some of these results are doubtful; see the notes after them."], "peak_stress_GPa": {"r2SCAN": 18.2, "PBEsol": 17.9, "RPBE": 14.5}, "agreement": "The methods span 3.7 GPa, or 22% of their mean size.", "strain_at_the_peak_percent": {"r2SCAN": 38.5, "PBEsol": 38.5, "RPBE": 38.5}, "how_the_path_ends": {"r2SCAN, PBEsol and RPBE": "The stress passes through a smooth peak."}, "earlier_instability": "In r²SCAN the path becomes unstable at very roughly 21.3% strain and 14.5 GPa, which is 79% of its highest stress, by a soft phonon at q = (0.5, -0.5, 0). The tests place it only between 14.3 and 16.7 GPa. Beyond that the crystal would leave this path. It may fail there, or turn into a less symmetric form that carries more, which wasn't followed.", "peak_stress_over_modulus_under_this_load_r2SCAN": 0.227, "unstrained_crystal": {"space_group": "P6/mmm (191)", "conventional_cell_to_which_the_indices_refer": {"r2SCAN": {"a_ang": 5.246, "c_ang": 4.181, "gamma": 120.0}, "PBEsol": {"a_ang": 5.222, "c_ang": 4.167, "gamma": 120.0}, "RPBE": {"a_ang": 5.341, "c_ang": 4.264, "gamma": 120.0}}, "modulus_under_this_load_from_the_elastic_constants_r2SCAN_GPa": 80, "the_same_from_a_parabola_through_the_path's_first_three_points_r2SCAN_GPa": 80, "structure_r2SCAN": {"cell_ang": [[0.0, 4.543, 2.623], [0.0, -4.543, 2.623], [4.181, 0.0, 0.0]], "atoms_ang": ["Co 0.000 2.272 1.311", "Co 0.000 -2.272 1.311", "Co 0.000 0.000 2.623", "Sn 0.000 0.000 0.000", "Sn 2.090 -1.514 2.623", "Sn 2.090 1.514 2.623"]}}, "path_r2SCAN": {"columns": ["strain_percent", "stress_GPa", "energy_meV_per_atom", "volume_change_percent", "strain_along_z_percent", "the_Co–Sn_bond_that_stretches_most_ang"], "rows": ["0.0 | 0.0 | 0.0 | 0.0 | 0.0 | 2.581", "1.4 | 1.12 | 0.8 | 0.0 | 0.0 | 2.597", "3.5 | 2.8 | 5.1 | 0.1 | 0.0 | 2.62", "7.0 | 5.53 | 20.2 | 0.3 | 0.0 | 2.662", "10.5 | 8.13 | 44.9 | 0.7 | 0.1 | 2.707", "14.0 | 10.5 | 78.3 | 1.1 | 0.2 | 2.755", "17.5 | 12.6 | 119.5 | 1.8 | 0.3 | 2.807", "21.0 | 14.3 | 166.9 | 2.6 | 0.4 | 2.862", "24.5 | 15.7 | 219.3 | 3.4 | 0.5 | 2.921", "28.0 | 16.7 | 275.1 | 4.4 | 0.5 | 2.982", "31.5 | 17.3 | 333.0 | 5.4 | 0.3 | 3.046", "35.0 | 17.9 | 392.3 | 6.6 | 0.2 | 3.112", "38.5 | 18.2 | 451.0 | 7.8 | 0.5 | 3.181", "42.0 | 18.2 | 507.8 | 9.1 | 0.8 | 3.255", "45.5 | 17.8 | 562.0 | 10.5 | 1.4 | 3.332"]}, "tests_of_stability_r2SCAN": {"columns": ["strain_percent", "lowest_phonon", "stiffness_of_the_softest_long_wave_GPa"], "rows": ["21.0 | 0.55 THz at q = (0.5, -0.5, 0) | 21.2", "28.0 | 2.60i THz at Γ | –", "31.5 | 3.17i THz at Γ | –", "35.0 | 3.60i THz at Γ | –"]}, "path_PBEsol_strain_percent_and_stress_GPa": "0.0 0.0; 1.4 1.1; 3.5 2.74; 7.0 5.39; 10.5 7.89; 14.0 10.2; 17.5 12.2; 21.0 14.0; 24.5 15.4; 28.0 16.4; 31.5 17.1; 35.0 17.6; 38.5 17.9; 42.0 17.8; 45.5 17.4", "path_RPBE_strain_percent_and_stress_GPa": "0.0 0.0; 1.4 0.91; 3.5 2.27; 7.0 4.48; 10.5 6.58; 14.0 8.48; 17.5 10.2; 21.0 11.6; 24.5 12.7; 28.0 13.5; 31.5 14.1; 35.0 14.4; 38.5 14.5; 42.0 14.3; 45.5 13.7", "at_the_highest_stress_r2SCAN": {"space_group": "C2/m (12)", "stresses_xx_yy_zz_yz_xz_xy_GPa_tension_positive": [-0.02, -0.01, -0.02, 0.0, 18.2, 0.0], "bonds_in_the_cell_with_their_lengths_unstrained_and_here_ang": ["4 Co–Sn: 2.58 to 3.18", "2 Co–Co: 2.62 to 2.82", "2 Co–Sn: 2.62 to 2.82", "2 Sn–Sn: 3.03 to 3.24", "4 Co–Sn: 2.58 to 2.70", "4 Co–Co: 2.62 to 2.64", "4 Co–Sn: 2.62 to 2.64", "1 Sn–Sn: 3.03 to 2.88", "4 Co–Sn: 2.58 to 2.35"], "structure": {"cell_ang": [[1.01, 4.466, 2.637], [1.01, -4.466, 2.637], [4.56, 0.0, 0.0]], "atoms_ang": ["Co 0.505 2.233 1.318", "Co 0.505 -2.233 1.318", "Co 1.010 0.000 2.637", "Sn 0.000 0.000 0.000", "Sn 3.290 -1.442 2.637", "Sn 3.290 1.442 2.637"]}}, "notes_on_the_results": {"doubts": ["r²SCAN gave no further test of stability, so it's less certain than usual where the instability begins. Our computing time ended before its runs did.", "At the highest stress, r²SCAN has a state with moments of up to 1.7 μB that is 70.1 meV an atom lower. On the same structure its stress is about 10.9 GPa, against 18.2 without spin."]}, "run_times": ["r²SCAN relaxation of the crystal, in VASP (6 atoms): 855 s on 32 vCPUs (AMD EPYC).", "r²SCAN relaxations along the path, in VASP, 5 runs (6 atoms): 869 to 1,867 s each on 32 vCPUs (AMD EPYC).", "r²SCAN single point at the peak, and a trial of moments, in VASP (6 atoms): 991 s on 32 vCPUs (AMD EPYC).", "r²SCAN phonons and stiffness of the unstrained crystal, in VASP (36 atoms): 24,338 s on 32 vCPUs (AMD EPYC).", "r²SCAN phonons and stiffness of the strained crystal, in VASP, 4 runs (24 atoms): 24,285 to 35,565 s each on 32 vCPUs (AMD EPYC).", "PBEsol relaxation of the crystal, in VASP (6 atoms): 140 s on 32 vCPUs (AMD EPYC).", "PBEsol relaxations along the path, in VASP, 2 runs (6 atoms): 802 to 1,234 s each on 32 vCPUs (AMD EPYC).", "RPBE relaxation of the crystal, in VASP (6 atoms): 189 s on 32 vCPUs (Intel Xeon).", "RPBE relaxations along the path, in VASP, 3 runs (6 atoms): 183 to 1,345 s each on 32 vCPUs (AMD EPYC)."]}